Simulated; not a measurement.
{"property": "how strain changes a point defect's energies", "host": "monoclinic HfO2", "formula": "HfO2", "defect": "Al on a site of Hf paired with an interstitial H", "symbol": "Al_Hf–H_i", "method": "Plane-wave PAW DFT in our DFT code, in a supercell of 144 sites with one k-point away from Γ, Gaussian smearing of 0.01 eV and no symmetry, at 0 K and without vibrations, dispersion or spin–orbit coupling. Each charge starts from its own lowest site, structure and spin, which a search of many sites, rebonded shapes and random moves had found in r²SCAN and HSE06, without strain and with an older build. HSE06 relaxed the atoms to 0.005 eV/Å without strain, and to 0.01 at each strain of the series. DD-r²SCAN and r²SCAN each moved the atoms again, without strain. Each method has its own lattice and elastic constants, and its cutoff's middle is 510 eV in HSE06, 570 eV in DD-r²SCAN and 570 eV in r²SCAN. DD-r²SCAN is a dielectric-dependent global hybrid on r²SCAN, whose 22.0% of exact exchange is the inverse of r²SCAN's optical permittivity. Each relaxed cell was searched for lower electronic states. A strained one starts from the unstrained structure and magnetic order, so another form may come lower under strain. Dipoles come from the stress less the perfect supercell's, averaged over the defect's own symmetry. Charged formation energies have Kumagai and Oba's correction, with r²SCAN's static permittivity and its slope in the strain. Their dipoles take the band edge's own slope, in place of the program's estimated offset.", "known_error": "Against measurements, and as a share of their mean size, HSE06 missed the volumes of 12 dopants in Si, Ge, GaAs and diamond by 20% on average, the pressure shifts of 16 levels in Si, Ge, GaAs and InP by 19%, and the traceless dipoles of 6 defects in Si and diamond by 26%, with every clear sign right. Most of those levels' shifts are largely the band's own. No other host was checked, and so no oxide or nitride.", "definitions": "Strain and stress are positive in tension. The conventional cell's a lies along x and its b in the plane of x and y, and tensors are listed as xx, yy, zz, yz, xz and xy. The elastic dipole is minus the formation energy's slope in the strain, with the atoms' chemical potentials fixed. The relaxation volume is that energy's slope in the pressure, where 1 Å³ is 6.24 meV/GPa. It's the crystal's change of volume at a fixed number of sites. An atom's listed neighbours are only its nearest, and may leave out bonds that are over about a tenth longer. A charged defect's values depend on where its electrons go, and have the Fermi level tied to the valence band's top unless they name the conduction band. Where a strain splits either edge, dipoles and slopes take its mean, while the series takes the highest valence state and the lowest conduction one. Under biaxial strain the crystal is a film on the named plane with a free face, and under uniaxial stress a bar along the named direction with free sides, both by linear elasticity. The values hold only for the printed form and its copies under the host's symmetry. Any form on an unlike site or along an unlike bond wasn't strained, though it can lie close in energy and have slopes of the other sign.", "notes": ["By the search it can also take the charge +1, at which it wasn't strained."], "host_crystal": {"space_group": "P2_1/c", "a_b_c_Å": {"HSE06": [5.127, 5.174, 5.302], "DD-r²SCAN": [5.102, 5.164, 5.274], "r²SCAN": [5.113, 5.182, 5.295]}, "β_in_HSE06_degrees": 99.6, "volume_per_atom_Å3": {"HSE06": 11.56, "DD-r²SCAN": 11.42, "r²SCAN": 11.53}, "bulk_modulus_GPa": {"HSE06": 209, "DD-r²SCAN": 202, "r²SCAN": 195}, "elastic_constants_in_HSE06_GPa": {"C11": 358, "C12": 180, "C13": 107, "C15": 45, "C22": 421, "C23": 174, "C25": -9, "C33": 305, "C35": 2, "C44": 97, "C46": -11, "C55": 101, "C66": 141}, "band_gap_eV": {"HSE06": 5.72, "DD-r²SCAN": 6.59, "r²SCAN": 4.59}, "gap_under_pressure_meV_per_GPa": {"HSE06": 0.4, "DD-r²SCAN": 7.8, "r²SCAN": 5.4}, "dipole_to_add_per_unit_charge_for_the_conduction_band_in_HSE06_eV": [0.9, 1.7, -2.1, 0.0, -2.7, 0.0]}, "states": [{"charge": 0, "net_spin_μB": 0, "structure_in_HSE06": {"point_group_within_0.1_Å": "1", "in_words": "One Al has 6 O at 1.87 to 2.18 Å and 1 H at 2.25 Å, and lies 0.42 Å from a site of Hf, which in the perfect crystal has 7 neighbours at a mean 2.15 Å. One H lies between the sites, with 1 O at 0.97 Å.", "nearest_atoms_Å": ["Al 0.83 -0.37 -0.65", "H -0.84 0.35 0.68", "O -0.34 1.14 0.41", "O -0.84 -1.22 -0.63", "O 1.86 -1.68 -1.55", "O 0.09 0.47 -2.20", "O 2.29 0.87 -1.18", "O 1.48 -1.42 0.97"]}, "Bader_charges_and_volumes_in_HSE06": "Al +2.59 e and 3.5 Å³; H +0.59 e and 1.9 Å³; the perfect host's Hf +2.77 e and 9.8 Å³; the perfect host's O -1.39 e and 12.5 Å³", "elastic_dipole_eV": {"HSE06": [-4.1, -9.6, 0.5, 3.0, 0.8, 1.8], "DD-r²SCAN": [-4.0, -10.4, 1.2, 3.1, 0.7, 2.0], "r²SCAN": [-3.4, -9.8, 1.4, 2.8, 0.9, 2.0]}, "relaxation_volume_Å3": {"HSE06": -2.1, "DD-r²SCAN": -1.4, "r²SCAN": -1.3}, "slopes_of_the_formation_energy": {"meV_per_%_of_biaxial_strain": {"(0 0 1)": {"HSE06": 144, "DD-r²SCAN": 157, "r²SCAN": 148}}, "meV_per_%_of_strain_under_uniaxial_stress": {"[1 0 0]": {"HSE06": 8, "DD-r²SCAN": 2, "r²SCAN": 1}}}}, {"charge": -2, "net_spin_μB": 0, "structure_in_HSE06": {"point_group_within_0.1_Å": "1", "in_words": "One Al has 4 O at 1.84 to 1.93 Å and 1 O at 2.14 Å, and lies 0.25 Å from a site of Hf, which in the perfect crystal has 7 neighbours at a mean 2.15 Å. One H lies between the sites, with 3 Hf at 2.06 to 2.18 Å and 5 O at 2.11 to 2.44 Å. The host's other largest moves are O by 0.34 Å.", "nearest_atoms_Å": ["H 1.33 -1.29 -0.78", "Al -1.35 1.30 0.79", "O -2.84 2.37 0.64", "O -2.27 -0.12 1.67", "O 0.18 0.34 0.16", "O -1.95 0.61 -0.92", "Hf 1.48 -3.32 -1.16", "O -0.32 -2.45 -0.17", "O -0.54 2.59 2.29", "Hf 0.99 -1.25 1.32", "Hf -0.66 -0.88 -1.55", "O 2.87 -2.14 -2.12", "O 2.20 -2.86 0.73", "O 0.86 0.25 -2.61"]}, "Bader_charges_and_volumes_in_HSE06": "Al +2.58 e and 3.6 Å³; H -0.54 e and 5.7 Å³", "elastic_dipole_eV": {"HSE06": [2.3, -10.6, -2.6, -4.4, -2.1, -1.1], "DD-r²SCAN": [3.9, -12.1, 0.4, -4.5, -2.5, -1.6], "r²SCAN": [3.8, -11.4, 0.1, -4.2, -2.3, -1.6]}, "relaxation_volume_Å3": {"HSE06": -0.9, "DD-r²SCAN": 1.5, "r²SCAN": 1.2}, "relaxation_volume_with_the_Fermi_level_at_the_conduction_band_Å3": {"HSE06": -1.1, "DD-r²SCAN": -1.0, "r²SCAN": -0.6}, "slopes_of_the_formation_energy": {"meV_per_%_of_biaxial_strain": {"(0 0 1)": {"HSE06": 51, "DD-r²SCAN": 79, "r²SCAN": 70}}, "meV_per_%_of_strain_under_uniaxial_stress": {"[1 0 0]": {"HSE06": -78, "DD-r²SCAN": -101, "r²SCAN": -94}}}}], "levels": [{"transition": "(0/-2)", "above_the_valence_band_eV": {"HSE06": 4.44, "DD-r²SCAN": 4.91, "r²SCAN": 3.61}, "growth_of_its_distance_from_the_valence_band_meV_per_GPa": {"HSE06": 4, "DD-r²SCAN": 9, "r²SCAN": 8}, "growth_of_its_distance_from_the_conduction_band_meV_per_GPa": {"HSE06": -3, "DD-r²SCAN": -1, "r²SCAN": -2}}], "agreement_of_the_methods": "Each of the defect's volumes and slopes has 3 methods. Of the 8 that aren't close to zero, they differ on the sign of 1 (the volume of the charge -2), and their range is a median 43% of the largest size. They agree on the order of the charges' volumes. With r²SCAN in VASP at 600 eV, on the same lattice, elastic constants and k-points, the relaxation volume of the charge 0 is -1.3 Å³ against -1.3, which differs by 0% of the host's volume per atom. Its dipole's components change by up to 0.1 eV and its principal values by 0.1, of at most 10.9.", "series_in_HSE06": {"hydrostatic_pressure": {"volume_change_%": [-1.5, 0.0, 1.5], "pressure_GPa": [3.05, 0.0, -3.16], "band_gap_eV": [5.732, 5.718, 5.723], "charge_0": {"change_in_formation_energy_meV": [-40, 0, 39], "mean_distance_from_Al_to_its_5_nearest_O_Å": [1.935, 1.939, 1.941], "mean_distance_from_H_to_its_1_nearest_O_Å": [0.969, 0.967, 0.966]}, "charge_-2": {"change_in_formation_energy_meV": [2, 0, 33], "mean_distance_from_Al_to_its_4_nearest_O_Å": [1.902, 1.9, 1.896], "mean_distance_from_H_to_its_3_nearest_Hf_Å": [2.122, 2.126, 2.133]}, "(0/-2)_above_the_valence_band_eV": [4.458, 4.437, 4.434]}, "biaxial_strain_on_(0 0 1)": {"strain_%": [-2.0, -1.0, 0.0, 1.0, 2.0], "stress_GPa": [-8.91, -4.41, 0.0, 4.24, 8.28], "volume_change_per_unit_strain": 1.08, "band_gap_eV": [5.882, 5.782, 5.718, 5.67, 5.63], "rise_of_the_valence_top_beyond_its_mean_slope_meV": [-37, -8, 0, -7, -28], "charge_0": {"change_in_formation_energy_meV": [-357, -162, 0, 118, 179], "mean_distance_from_Al_to_its_5_nearest_O_Å": [1.929, 1.936, 1.939, 1.93, 1.927], "mean_distance_from_H_to_its_1_nearest_O_Å": [0.966, 0.966, 0.967, 0.972, 0.975]}, "charge_-2": {"change_in_formation_energy_meV": [-128, -60, 0, 47, 50], "mean_distance_from_Al_to_its_4_nearest_O_Å": [1.895, 1.898, 1.9, 1.896, 1.844], "mean_distance_from_H_to_its_3_nearest_Hf_Å": [2.136, 2.124, 2.126, 2.134, 2.147]}, "(0/-2)_above_the_valence_band_eV": [4.552, 4.488, 4.437, 4.402, 4.373]}, "uniaxial_stress_along_[1 0 0]": {"strain_%": [-1.0, 0.0, 1.0], "stress_GPa": [-2.48, 0.0, 2.59], "volume_change_per_unit_strain": 0.49, "band_gap_eV": [5.737, 5.718, 5.7], "charge_0": {"change_in_formation_energy_meV": [-7, 0, 9], "mean_distance_from_Al_to_its_5_nearest_O_Å": [1.939, 1.939, 1.94], "mean_distance_from_H_to_its_1_nearest_O_Å": [0.967, 0.967, 0.967]}, "charge_-2": {"change_in_formation_energy_meV": [82, 0, -71], "mean_distance_from_Al_to_its_4_nearest_O_Å": [1.898, 1.9, 1.901], "mean_distance_from_H_to_its_3_nearest_Hf_Å": [2.124, 2.126, 2.13]}, "(0/-2)_above_the_valence_band_eV": [4.482, 4.437, 4.397]}}, "run_times": ["HSE06 relaxation and search for lower states of the perfect supercell, in our DFT code (144 atoms): 42 s on one H200.", "HSE06 relaxation and search for lower states, in our DFT code, 2 runs (145 atoms): 40 to 57 s each on one H200.", "HSE06 relaxations and searches for lower states under strain of the perfect supercell, in our DFT code, 2 runs (144 atoms): 76 to 92 s each on one H200.", "HSE06 relaxations and searches for lower states under strain of the perfect supercell, in our DFT code (144 atoms): 138 s on one H100.", "HSE06 relaxations and searches for lower states under strain, in our DFT code, 2 runs (145 atoms): 259 to 267 s each on one H200.", "DD-r²SCAN relaxation and search for lower states of the perfect supercell, in our DFT code (144 atoms): 56 s on one H200.", "DD-r²SCAN relaxation and search for lower states, in our DFT code, 2 runs (145 atoms): 54 to 60 s each on one H200.", "r²SCAN relaxation and search for lower states of the perfect supercell, in our DFT code (144 atoms): 178 s on 16 vCPUs (AMD EPYC).", "r²SCAN relaxation and search for lower states, in our DFT code, 2 runs (145 atoms): 164 to 177 s each on 16 vCPUs (AMD EPYC)."]}